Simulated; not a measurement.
{"formula": "Ag3PO4", "space_group": "C2/c", "property": "Seebeck coefficient against doping and temperature", "of": {"carriers": "electrons"}, "method": {"name": "Boltzmann equation at a constant relaxation time, on r²SCAN's bands with spin–orbit coupling", "program": "The DFT code and BoltzTraP2 26.3.1", "known_error": "In our tests on 18 doped crystals with gaps under 1 eV in r²SCAN, it missed 76 measured coefficients by 24 μV/K in the median, and nine in ten by under 100."}, "notes": ["BoltzTraP2 interpolated the bands from 227 k-points that symmetry leaves distinct, and misses further points near the edges by about 1 meV.", "Each mass is that of one parabolic band with as many electrons and the same conductivity or Seebeck coefficient. Those are of the electrons alone, and count the undoped crystal's own among them.", "The values without an axis are for grains of all orientations side by side. In so low a symmetry the axes are the conductivity's principal ones, which are found anew at each doping and temperature.", "While one sign of carrier conducts, the coefficient depends on how the relaxation time changes with energy, and not on its length. The second set of values has scattering in proportion to the density of states, which in doped crystals missed measurements by more, nearly always falling short, and sometimes had the wrong sign.", "The highest power factor is sought among the dopings of 10¹⁷ to 10²¹ per cm³ that give the coefficient the carriers' own sign, and leave the Fermi level within 0.5 eV of the gap.", "Doping only moves the Fermi level in the static crystal's bands, which is crude at 10²¹ per cm³. Phonon drag and polarons are left out, and whether the crystal can be so doped or so heated isn't calculated.", "The remaining notes are on the crystal's structure and ground state.", "r²SCAN puts Cu's and Ag's filled d levels too high, so such a compound's gap is typically 0.8 to 1.5 eV too narrow, and can close."], "caution": "Some of these results are doubtful; see the notes after them.", "structure": {"cell": {"a": 9.996, "b": 4.942, "c": 9.988, "beta": 116.16}, "sites": [["Ag", "4a", 0, 0, 0], ["Ag", "8f", 0.2369, 0.447, 0.0955], ["P", "4e", 0, 0.5084, 0.25], ["O", "8f", 0.084, 0.3278, 0.389], ["O", "8f", 0.1124, 0.312, 0.7224]], "relaxed_in": "r²SCAN", "starting_structure": "a guess, made by putting other elements into another crystal's structure, and relaxing or resizing it with learned potentials"}, "values": {"net_doping_per_cm3": [1e+18, 1e+19, 1e+20, 1e+21], "seebeck_coefficient_microvolt_per_K": {"300 K": [-431, -238, -82, null], "600 K": [-517, -324, -143, null], "900 K": [-364, -366, -187, null]}, "seebeck_coefficient_with_scattering_by_density_of_states_microvolt_per_K": {"300 K": [-383, -195, -56, null], "600 K": [-473, -278, -106, null], "900 K": [-441, -325, -145, null]}, "seebeck_coefficient_by_axis_microvolt_per_K": {"best conducting": {"300 K": [-430, -237, -80, null], "600 K": [-514, -321, -140, null], "900 K": [-356, -362, -185, null]}, "second": {"300 K": [-432, -239, -83, null], "600 K": [-519, -325, -144, null], "900 K": [-383, -368, -188, null]}, "third": {"300 K": [-434, -241, -84, null], "600 K": [-520, -327, -146, null], "900 K": [-352, -369, -191, null]}}, "conductivity_over_relaxation_time_1e18_per_ohm_m_s": {"300 K": [0.048, 0.48, 4.7, null], "600 K": [0.048, 0.47, 4.6, null], "900 K": [0.12, 0.48, 4.5, null]}, "conductivity_over_relaxation_time_by_axis_1e18_per_ohm_m_s": {"best conducting": {"300 K": [0.07, 0.7, 6.7, null], "600 K": [0.068, 0.67, 6.5, null], "900 K": [0.17, 0.67, 6.3, null]}, "second": {"300 K": [0.045, 0.45, 4.5, null], "600 K": [0.045, 0.45, 4.4, null], "900 K": [0.11, 0.45, 4.3, null]}, "third": {"300 K": [0.029, 0.29, 3.0, null], "600 K": [0.03, 0.29, 2.9, null], "900 K": [0.076, 0.3, 2.9, null]}}, "undoped_seebeck_coefficient_microvolt_per_K": {"600 K": -375, "900 K": -301}, "undoped_seebeck_coefficient_with_scattering_by_density_of_states_microvolt_per_K": {"600 K": -654, "900 K": -456}, "undoped_seebeck_coefficient_by_axis_microvolt_per_K": {"best conducting": {"600 K": -364, "900 K": -290}, "second": {"600 K": -419, "900 K": -330}, "third": {"600 K": -338, "900 K": -283}}, "undoped_conductivity_over_relaxation_time_1e18_per_ohm_m_s": {"600 K": 0.0047, "900 K": 0.097}, "undoped_conductivity_over_relaxation_time_by_axis_1e18_per_ohm_m_s": {"best conducting": {"600 K": 0.0067, "900 K": 0.14}, "second": {"600 K": 0.0043, "900 K": 0.09}, "third": {"600 K": 0.003, "900 K": 0.063}}, "undoped_carriers_of_each_sign_per_cm3": {"600 K": 7.7e+16, "900 K": 1.7e+18}, "fermi_level_above_the_conduction_band_bottom_eV": {"300 K": [-0.06, 0.0, 0.12, null], "600 K": [-0.18, -0.06, 0.1, null], "900 K": [-0.26, -0.14, 0.07, null]}, "conductivity_mass_in_electron_masses": {"300 K": [0.59, 0.59, 0.6, null], "600 K": [0.6, 0.6, 0.61, null], "900 K": [0.61, 0.61, 0.62, null]}, "seebeck_mass_in_electron_masses": {"300 K": [0.62, 0.62, 0.61, null], "600 K": [0.61, 0.61, 0.61, null], "900 K": [0.62, 0.62, 0.62, null]}, "highest_power_factor_over_relaxation_time_1e10_W_per_m_K2_s": {"300 K": 3.5, "600 K": 9.5, "900 K": 17}, "doping_at_that_power_factor_per_cm3": {"300 K": 4e+19, "600 K": 1e+20, "900 K": 2e+20}, "seebeck_coefficient_at_that_power_factor_microvolt_per_K": {"300 K": -133, "600 K": -138, "900 K": -136}, "gap_of_these_bands_eV": 0.76}, "ground_state": {"method": "r²SCAN", "program": "dft", "energy_above_hull_meV_per_atom": 0, "magnetic_order": "none"}, "notes_on_the_results": {"notes": ["The undoped crystal's own electrons and holes change the coefficient by 10 μV/K or more up to 10¹⁸ per cm³ at 900 K, and the second set's often at heavier doping and lower temperature too. Those values hang on the gap, and on giving electrons and holes the same relaxation time. r²SCAN usually makes a gap too narrow. HSE06 gives these bands a gap of 1.76 eV.", "The bands have a gap of 0.76 eV, against a gap of 0.76 eV without spin–orbit coupling.", "Within 0.3 eV of their bottom, the conduction bands have minima at Γ (one valley).", "The undoped values hang on the gap, and the coefficient above all on the assumption that electrons and holes have the same relaxation time. At 600 K they hold only for a perfect crystal, since a real one's defects can outnumber so few carriers. At 300 K the gap is too wide for the sums to give them.", "A null Seebeck coefficient at one doping is where the Fermi level would lie over 0.5 eV beyond the gap, which wasn't calculated."]}, "run_times": {"this_property": ["r²SCAN+SOC single point with band energies, 3 runs (16 atoms, 98 k-points): from 24 s (bands at 46 k-points) to 50 s (bands at 164 k-points) on 16 vCPUs (AMD EPYC), summing to 1.8 min.", "BoltzTraP2, band interpolation and Boltzmann transport (16 atoms, 8 bands, 227 irreducible k-points): 5 s on 4 vCPUs (AMD EPYC).", "BoltzTraP2, band interpolation and search for valleys (16 atoms, 8 bands, 227 irreducible k-points): 3 s on 4 vCPUs (AMD EPYC).", "Together these used 29 vCPU-minutes."]}}